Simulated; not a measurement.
{"series": "Reactions with Ga(CH3)3 in the gas: exchange of ligands, by its Ga–CH3, at a precursor's I", "what_changes": "the precursor, which may be a fragment of one or the product of its earlier exchanges, and may never have been made", "about": "These values are gathered from the members' own records, and the series may have further members that aren't given here. A pair of members is compared in the methods that have both. The methods disagree on it if two put it in opposite orders, each by more than any stated margin, and it's otherwise too close to tell if one is within that margin. Signs are counted likewise. A percentage is null where the mean size is within the margin. Agreement between methods doesn't show that they're right.", "quantities": [{"quantity": "the reaction's enthalpy at 298 K, in kJ/mol", "methods_and_checks": ["Single points in def2-TZVPD in PySCF, on ωB97X-D3(BJ) structures (or in a few cases ωB97X-V's) that the learned potential OrbMol-v2 proposed, with harmonic thermal terms. Each is one reaction of free molecules in the gas, which was listed by rule, and the pair may react faster in another way. Against measurements on small molecules, ωB97M-V missed three of our five marks. Its reaction enthalpies are off by 7 kJ/mol on average (8%) in 27 cases with no transition metal, which passed, and by 20 (24%) in 14 with one, which missed. Its 16 rates of abstraction are off threefold on average, which passed. Its 12 other rates are off twentyfold, and their changes between like cases by 106%, which missed. The worst are its only two of transition metals: Ti(NMe2)4 with NH3 is ten million times too slow, for no known reason, and Fe(CO)4 with H2, which changes spin, 20,000 times too fast. Its 20 activation energies are off by 7 kJ/mol (42%), which missed. In that order CCSD(T), which lacks that Ti case, is off by 6%, 16%, elevenfold, eightfold and 21%. Four more cases have no calculated rate. Nearly all the rates are of silanes and germanes, and none is of Mo, W, Ru, Rh or Ir, nor of an exchange between centres, a silylation, an addition to an oxo or a transfer of O."], "members": [{"member": "HfI4 + Ga(CH3)3 → Hf(CH3)I3 + Ga(CH3)2I", "ωB97M-V": 10.9, "PW6B95-D3(BJ)": 17.8, "PBE0-D3(BJ)": 14.2, "r²SCAN-D4": 12.0}, {"member": "TiI4 + Ga(CH3)3 → Ti(CH3)I3 + Ga(CH3)2I", "note": "Its own record has doubts.", "ωB97M-V": -15.4, "PBE0-D3(BJ)": -3.1, "r²SCAN-D4": 1.1}], "agreement": {"margin": 4.0, "all methods": {"on_each_member's_sign": {"agree": 1, "disagree": 0, "too_close_to_tell": 1}, "on_each_pair's_order": {"agree": 1, "disagree": 0}}, "PBE0-D3(BJ) against ωB97M-V": {"on_each_member's_sign": {"agree": 1, "disagree": 0, "too_close_to_tell": 1}, "on_each_pair's_order": {"agree": 1, "disagree": 0}, "mean_difference": 7.8, "mean_absolute_difference_as_percent_of_the_mean_size": 59.3, "mean_absolute_difference_in_changes_between_members_as_percent_of_their_mean_size": 34.2}, "r²SCAN-D4 against ωB97M-V": {"on_each_member's_sign": {"agree": 1, "disagree": 0, "too_close_to_tell": 1}, "on_each_pair's_order": {"agree": 1, "disagree": 0}, "mean_difference": 8.8, "mean_absolute_difference_as_percent_of_the_mean_size": 66.9, "mean_absolute_difference_in_changes_between_members_as_percent_of_their_mean_size": 58.6}}}]}